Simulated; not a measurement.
{"subject": "a clean grain boundary", "material": "NiSi (MnP type)", "boundary": "(013) twin boundary", "method": "Plane-wave PAW DFT in our DFT code, at 0 K, without vibrations or spin–orbit coupling. The cell is a periodic bicrystal of 128 atoms, with two equivalent boundaries about 13 Å apart. r²SCAN relaxed its atoms (to 0.01 eV/Å, from a shaken start in place of the program's test for saddles) and its third vector, with the other two held at r²SCAN's bulk lattice. The boundary's energy is the bicrystal's excess over the perfect crystal, on the same k-points in the plane. The work of separation is the energy to part one boundary into two faces in the same repeat, so it has no plastic work and no larger reconstruction. The faces are as the cut leaves them, and may keep part of the boundary. r²SCAN relaxed the faces on a coarser mesh, and their energy is on the bicrystal's. The values in PBEsol and RPBE are single points on r²SCAN's structures, scaled evenly to each method's own bulk volume. The bicrystal's mesh has 56 k-points, a Gaussian smearing of 0.15 eV is extrapolated to none, and the smooth cutoff's middle is 480 eV in r²SCAN, 450 eV in PBEsol and 450 eV in RPBE. The search for lower electronic states was on for these energies.", "search": "Potentials only proposed the structures. 786 trials, many with annealing, varied the grains' slide and the boundary's number of atoms, in repeats of up to 2 coincidence cells, at the crystal's own composition. Most ran on the learned potential NEP89, and the learned potential PET-MAD ranked the best. The first two searches, which were independent, ended on the same energy. r²SCAN relaxed 2 candidates, and this is the lowest that ended soundly, or the simplest within 0.003 J/m² plus 0.7% of it. The cut is the weakest that the potential found among 111 flat and wavy ones, with the two weakest compared in r²SCAN.", "lab_check": "Our energies of conducting compounds' boundaries have no lab check, as we found no usable measurement.", "our_tests": "These are of samples from all our crystals. Of 62 boundaries searched again, about three times as long and from other seeds, 4 fell by 3 to 5% in energy and no other by over 1%. In 30, grains 1.7 times as thick changed the energy by 1.3% on average (at most 6.5%), and the excess volume by 0.03 Å (10% of its mean). Relaxing 13 again, with no symmetry and the program's own tolerances and test for saddles, left 12 within 0.5%, while one grain of the other transformed. On six, VASP's r²SCAN was within 3% of our DFT code's in the work of separation, and in the energy within 4%, or 0.003 J/m² for a twin of 0.02.", "doubts": ["Its work of separation is an upper bound, as a larger repeat or a further search may find a weaker cut.", "Some of these results are doubtful; see the notes after them."], "geometry": {"relation": "The upper grain is the lower one turned by 180° about the boundary's normal.", "disorientation_deg": 58, "lower_grain's_directions": {"x": "[100]", "y": "[03-1]"}, "r²SCAN_lattice_constants_A": [5.111, 3.345, 5.569], "space_group": "Pnma", "in_series": ["twins by 180° about the boundary's normal"]}, "boundary_energy_J_m2": {"r²SCAN": 0.45, "PBEsol": 0.457, "RPBE": 0.392}, "work_of_separation_J_m2": {"r²SCAN": 3.24, "PBEsol": 3.52, "RPBE": 2.56}, "agreement": "The methods agree on the sign of the boundary's energy, and span 14% of r²SCAN's value. The methods agree on the sign of the work of separation, and span 30% of r²SCAN's value.", "r²SCAN_form": {"about": "A bond joins unlike atoms within 2.94 Å, so any between like atoms go uncounted. An atom is disturbed if its nearest shells, of twelve or more atoms, lie, as a root mean square, over a tenth of the shortest bond from their places in either grain. A hole's radius is the distance from its middle to the nearest nucleus. Counts are for one boundary.", "excess_volume_A3_per_A2": 0.26, "repeat_in_coincidence_cells": 1, "repeat's_area_A2": 58.7, "the_boundary's_plane_is": "no mirror or glide plane", "disturbed_atoms_per_nm2": 34.1, "net_bonds_missing_per_nm2": 0.0, "bonds_cut_in_separation_per_nm2": 27.3, "shortest_distances_A": {"bicrystal": {"Ni–Ni": 2.57, "Ni–Si": 2.19, "Si–Si": 2.6}, "bulk": {"Ni–Ni": 2.64, "Ni–Si": 2.26, "Si–Si": 2.65}}, "roomiest_hole's_radius_A": {"bicrystal": 2.0, "bulk": 1.93}}, "r²SCAN_sites": {"about": "The 12 most disturbed of the boundary's unlike sites, and then the bulk's.", "columns": ["element", "height_over_the_boundary_A", "in_each_repeat", "bonds", "shortest_bond_A", "mean_bond_A", "voronoi_volume_A3", "bader_charge_e"], "rows": [["Ni", 0.28, 2, 6, 2.19, 2.27, 11.0, -0.89], ["Ni", 0.36, 2, 6, 2.33, 2.44, 12.8, -0.25], ["Si", 0.29, 2, 6, 2.33, 2.35, 12.6, 0.48], ["Si", -1.41, 2, 6, 2.28, 2.35, 12.9, 0.53], ["Si", -1.45, 2, 6, 2.19, 2.36, 12.9, 0.56], ["Si", 0.29, 2, 6, 2.31, 2.36, 13.1, 0.46], ["Si", 2.05, 2, 6, 2.2, 2.35, 12.6, 0.56], ["Si", 2.0, 2, 6, 2.29, 2.34, 12.7, 0.54], ["Ni", -1.04, 2, 6, 2.34, 2.37, 11.9, -0.42], ["Ni", -2.88, 2, 6, 2.21, 2.3, 11.4, -0.68], ["Ni", 1.63, 2, 6, 2.33, 2.37, 11.8, -0.42], ["Ni", -1.68, 2, 6, 2.29, 2.35, 11.7, -0.5], ["Ni", "bulk", null, 6, 2.26, 2.34, 11.5, -0.53], ["Si", "bulk", null, 6, 2.26, 2.34, 12.3, 0.53]]}, "r²SCAN_structure": {"about": "The relaxed bicrystal, in Cartesian Å. One boundary lies at z = 13.24, and the other at about 0.", "cell": [[5.111, 0.0, 0.0], [0.0, 11.476, 0.0], [0.0, 0.0, 26.48]], "atoms": ["Ni 2.50 8.67 0.28", "Ni 0.05 2.93 0.28", "Si 1.69 4.56 0.29", "Si 0.86 10.30 0.29", "Si 4.25 0.78 0.29", "Si 3.41 6.51 0.29", "Ni 5.11 8.12 0.36", "Ni 2.56 2.38 0.36", "Ni 0.04 5.69 1.63", "Ni 2.52 11.42 1.63", "Si 1.03 1.78 2.00", "Si 1.53 7.52 2.00", "Si 3.59 9.40 2.05", "Si 4.08 3.66 2.05", "Ni 2.58 5.47 2.27", "Ni 5.09 11.20 2.27", "Ni 0.06 8.68 3.42", "Ni 2.49 2.94 3.42", "Si 4.20 6.58 3.59", "Si 3.46 0.84 3.59", "Si 0.91 4.68 3.60", "Si 1.65 10.42 3.60", "Ni 2.60 8.33 3.95", "Ni 5.07 2.59 3.95", "Ni 0.03 0.12 4.98", "Ni 2.52 5.85 4.98", "Si 1.63 1.85 5.29", "Si 0.92 7.59 5.29", "Si 4.20 9.51 5.30", "Si 3.47 3.77 5.30", "Ni 5.08 5.51 5.55", "Ni 2.59 11.25 5.55", "Ni 0.04 3.02 6.59", "Ni 2.52 8.76 6.59", "Si 0.93 10.52 6.91", "Si 1.63 4.78 6.91", "Si 4.18 0.94 6.91", "Si 3.48 6.68 6.91", "Ni 2.60 2.70 7.21", "Ni 5.07 8.44 7.21", "Ni 2.52 0.21 8.27", "Ni 0.03 5.94 8.27", "Si 0.92 1.95 8.50", "Si 1.63 7.69 8.50", "Si 3.48 9.61 8.52", "Si 4.18 3.87 8.52", "Ni 5.08 11.35 8.85", "Ni 2.59 5.61 8.85", "Ni 0.04 8.89 9.89", "Ni 2.51 3.15 9.89", "Si 4.21 6.79 10.22", "Si 3.45 1.05 10.22", "Si 1.65 10.61 10.24", "Si 0.90 4.88 10.24", "Ni 2.62 8.51 10.36", "Ni 5.05 2.77 10.36", "Ni 0.02 0.24 11.56", "Ni 2.54 5.98 11.56", "Si 1.07 7.82 11.79", "Si 1.48 2.08 11.79", "Si 4.02 9.67 11.83", "Si 3.65 3.94 11.83", "Ni 2.59 0.06 12.20", "Ni 5.08 5.80 12.20", "Ni 2.61 2.81 13.52", "Ni 5.06 8.55 13.52", "Si 3.42 6.91 13.53", "Si 4.25 1.18 13.53", "Si 0.86 10.70 13.53", "Si 1.70 4.96 13.53", "Ni 0.01 3.36 13.60", "Ni 2.55 9.10 13.60", "Ni 5.08 5.79 14.88", "Ni 2.59 0.05 14.88", "Si 4.08 9.70 15.24", "Si 3.58 3.96 15.24", "Si 1.52 2.08 15.29", "Si 1.03 7.82 15.29", "Ni 2.53 6.01 15.51", "Ni 0.03 0.27 15.51", "Ni 5.05 2.80 16.66", "Ni 2.62 8.54 16.66", "Si 0.91 4.89 16.83", "Si 1.65 10.63 16.83", "Si 4.20 6.80 16.84", "Si 3.46 1.06 16.84", "Ni 2.51 3.15 17.19", "Ni 0.04 8.89 17.19", "Ni 5.08 11.36 18.22", "Ni 2.59 5.62 18.22", "Si 3.48 9.63 18.53", "Si 4.19 3.89 18.53", "Si 0.91 1.96 18.54", "Si 1.64 7.70 18.54", "Ni 0.03 5.96 18.79", "Ni 2.52 0.22 18.79", "Ni 5.07 8.45 19.83", "Ni 2.60 2.72 19.83", "Si 4.18 0.96 20.15", "Si 3.48 6.69 20.15", "Si 0.93 10.53 20.16", "Si 1.63 4.80 20.16", "Ni 2.51 8.77 20.45", "Ni 0.04 3.04 20.45", "Ni 2.59 11.27 21.51", "Ni 5.08 5.53 21.51", "Si 4.19 9.53 21.74", "Si 3.48 3.79 21.74", "Si 1.63 1.87 21.76", "Si 0.93 7.60 21.76", "Ni 0.03 0.13 22.09", "Ni 2.52 5.86 22.09", "Ni 5.07 2.59 23.13", "Ni 2.60 8.33 23.13", "Si 0.90 4.69 23.46", "Si 1.66 10.43 23.46", "Si 3.46 0.86 23.48", "Si 4.21 6.60 23.48", "Ni 2.49 2.97 23.60", "Ni 0.06 8.70 23.60", "Ni 5.09 11.23 24.80", "Ni 2.57 5.49 24.80", "Si 4.04 3.66 25.03", "Si 3.63 9.40 25.03", "Si 1.09 1.80 25.07", "Si 1.46 7.54 25.07", "Ni 2.52 11.41 25.44", "Ni 0.03 5.67 25.44"]}, "notes_on_the_results": {"doubts": ["With all its atoms free, the cleaved cell's thin grains or its second boundary changed, and r²SCAN's work of separation was 2.78 J/m². So the half of it around that boundary was held, which can leave the work a few per cent high.", "On the final mesh the cleaved cell has a force of 0.2 eV/Å left, counting its held atoms."]}, "run_times": ["search for the boundary's low forms, on the learned potential NEP89 (in LAMMPS) and the learned potential PET-MAD, 2 runs: 1,644 to 1,752 s each on 16 vCPUs (AMD EPYC).", "r²SCAN relaxation of the bulk, in our DFT code (8 atoms): 140 s on 16 vCPUs (AMD EPYC).", "r²SCAN relaxation of one form of the boundary, with single points of it and of the perfect crystal, in our DFT code, 2 runs (128 atoms): 284 to 386 s each on 16 vCPUs (AMD EPYC).", "r²SCAN single points of the bicrystal and the perfect crystal, in our DFT code (128 atoms): 665 s on 32 vCPUs (AMD EPYC).", "search for the weakest cut, on the learned potential PET-MAD, 2 runs (128 atoms): 119 to 196 s each on 16 vCPUs (AMD EPYC, Intel Xeon).", "r²SCAN relaxation and single point of the cleaved cell, in our DFT code, 3 runs (128 atoms): 566 to 961 s each on 32 vCPUs (AMD EPYC, Intel Xeon).", "PBEsol relaxation of the bulk, in our DFT code (8 atoms): 64 s on 16 vCPUs (AMD EPYC).", "PBEsol single points of the bicrystal and the perfect crystal, in our DFT code (128 atoms): 1,303 s on 16 vCPUs (Intel Xeon).", "PBEsol single point of the cleaved cell, in our DFT code (128 atoms): 354 s on 32 vCPUs (AMD EPYC).", "RPBE relaxation of the bulk, in our DFT code (8 atoms): 64 s on 16 vCPUs (AMD EPYC).", "RPBE single points of the bicrystal and the perfect crystal, in our DFT code (128 atoms): 331 s on 16 vCPUs (AMD EPYC).", "RPBE single point of the cleaved cell, in our DFT code (128 atoms): 444 s on 32 vCPUs (AMD EPYC)."]}